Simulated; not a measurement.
{"formula": "LaCu5In7", "space_group": "Imm2", "property": "orbital make-up of the electronic states", "method": {"name": "r²SCAN, with Löwdin's projections of the states", "program": "our DFT code", "known_error": "In our tests on 61 crystals, our DFT code and VASP agreed within 0.05 eV on a centre and 1 point on a share nine times in ten, but another choice of orbitals often changes a share by 10 to 60% of itself, and typically moves a centre by 0.1 eV, or by 0.3 for an early metal's d and 0.7 for a metal's p."}, "notes": ["Our DFT code projects the states on free atoms' orbitals, made orthogonal by Löwdin's method, and our own script averages over energy, so counts and shares are approximate.", "A shell's centre is the mean energy of the middle 80% of its filled states, over all its element's atoms, and its marks are the means around their 10% and 90% points. Its count includes its share of the bonds, so a formally empty shell has one too.", "Energies are from the Fermi level, and states are counted down to −12 eV, or −17 for La 5d, In 5s and In 5p. A shell may have gaps between its marks, so its centre is a mean and needn't be a level. Weight in a distant band can pull a mark far out, and the centre too.", "Densities of states are of both spins, and are converged to about 5%, except beside narrow peaks and in dips. Those at the Fermi level are averaged over about 0.1 eV, so beside a steep edge they take in its tail.", "The rest of the states lies in shells that aren't named, such as most elements' outer s, or in no orbital, as between the atoms. Most metals' empty p shells aren't projected on, so their neighbours' counts and shares take in part of that weight.", "The d shell of La is wide enough to take in part of the neighbours' states, so its weight in the filled states and at the Fermi level can be too high.", "The f shell of La is empty in the free atom, so its count is mixed in from other states, and its weight in the filled states and at the Fermi level depends much on the projection.", "These states are calculated without spin–orbit coupling, which would split In 5p."], "structure": {"cell": {"a": 5.588, "b": 9.461, "c": 9.412}, "sites": [["La", "2a", 0, 0, 0], ["Cu", "2b", 0, 0.5, 0.2688], ["Cu", "8e", 0.2423, 0.2427, 0.7502], ["In", "2a", 0, 0, 0.3462], ["In", "2a", 0, 0, 0.6609], ["In", "2b", 0, 0.5, 0.7303], ["In", "4d", 0, 0.299, 0.4874], ["In", "4d", 0, 0.3425, 0.0154]], "relaxed_in": "r²SCAN", "starting_structure": "a guess, made by putting other elements into a known structure and scaling its cell"}, "values": {"filled_shells": {"La 5d": {"electrons_per_atom": 2.6, "centre_eV": -2.49, "lower_mark_eV": -6.5, "upper_mark_eV": -0.5}, "La 4f": {"electrons_per_atom": 0.2, "centre_eV": -1.56, "lower_mark_eV": -4.4, "upper_mark_eV": -0.1}, "Cu 3d": {"electrons_per_atom": 9.7, "centre_eV": -3.32, "lower_mark_eV": -4.2, "upper_mark_eV": -2.5}, "In 5s": {"electrons_per_atom": 1.1, "centre_eV": -5.94, "lower_mark_eV": -9.3, "upper_mark_eV": -1.7}, "In 5p": {"electrons_per_atom": 2.2, "centre_eV": -3.68, "lower_mark_eV": -7.9, "upper_mark_eV": -0.9}}, "states_at_the_fermi_level_per_eV_per_atom": 0.29, "mean_states_per_eV_per_atom_in_ranges_from_the_fermi_level": {"−1.5 to 0 eV": 0.35, "−0.3 to 0 eV": 0.3, "0 to 0.3 eV": 0.28, "0 to 1.5 eV": 0.36}, "shares_at_the_fermi_level_percent": {"In 5p": 45, "La 5d": 16, "In 5s": 15, "Cu 3d": 10, "La 4f": 3, "the rest": 11}, "states_at_the_fermi_level_per_eV_per_atom_of_its_element": {"La 5d": 0.58, "La 4f": 0.13, "Cu 3d": 0.075, "In 5s": 0.081, "In 5p": 0.24}}, "ground_state": {"method": "r²SCAN", "program": "our DFT code", "energy_above_hull_meV_per_atom": 55, "magnetic_order": "none"}, "notes_on_the_results": {"notes": ["Within 1.5 eV of the Fermi level the density of states, per eV and atom and averaged over about 0.1 eV, is highest (0.61) at the upper end of that range. Within 1.5 eV of the Fermi level it is lowest (0.25) at −0.55 eV."]}, "run_times": {"this_property": ["Our DFT code, r²SCAN single point with density of states (13 atoms, 8×8×8 k-mesh, 14×14×14 k-mesh for the density of states): 2.8 min on 16 vCPUs (AMD EPYC)."]}}